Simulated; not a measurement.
{"formula": "KBi4F13", "space_group": "I-4", "property": "band gap", "method": {"name": "HSE06, without phonons or spin–orbit coupling, but for the values that name the coupling", "program": "dft", "known_error": "In our tests on 56 compounds of Tl, Pb or Bi, HSE06 without spin–orbit coupling missed the measured gap by 0.5 eV on average, and was usually too wide."}, "notes": ["HSE06's band edges were sought on its k-mesh, at points where the ground state's bands lie at or near their edges, and where its own levels pointed to a narrower gap. So a place that symmetry doesn't fix is usually taken from those bands, and is only rough.", "The change that spin–orbit coupling makes to the gap is from HSE06 made self-consistent with it.", "In our tests on 16 gaps under 4 eV, HSE06 with the coupling was 0.2 eV narrower than measured on average, and it can be 1 eV narrower in an ionic crystal.", "Coordinates of k are in the reciprocal axes of the conventional cell."], "structure": {"cell": {"a": 9.131, "c": 6.227}, "sites": [["K", "2a", 0, 0, 0], ["Bi", "8g", 0.0552, 0.2998, 0.5072], ["F", "2c", 0, 0.5, 0.25], ["F", "8g", 0.0636, 0.3579, 0.893], ["F", "8g", 0.0879, 0.8561, 0.6723], ["F", "8g", 0.118, 0.7664, 0.2759]], "relaxed_in": "r²SCAN", "starting_structure": "a guess, made by putting other elements into another crystal's structure, and relaxing or resizing it with learned potentials"}, "values": {"band_gap_eV": 6.6, "gap_type": "indirect", "valence_top_at": "zone-boundary point k = (0.5, 0.5, 0)", "conduction_bottom_at": "near k = (0, 0, 0.57)", "least_direct_gap_eV": 6.81, "least_direct_gap_at": "near k = (0, 0, 0.54)", "band_gap_with_spin_orbit_eV": 5.81, "least_direct_gap_with_spin_orbit_eV": 6.01}, "ground_state": {"method": "r²SCAN", "program": "dft", "energy_above_hull_meV_per_atom": 0, "band_gap_eV": 5.72, "band_gap_with_spin_orbit_eV": 4.92, "magnetic_order": "none"}, "run_times": {"this_property": ["HSE06 single point with band energies, 2 runs (18 atoms, 3×3×3 k-mesh): 41 s (bands at 5 k-points) and 50 s (bands at 6 k-points) on 16 vCPUs (Intel Xeon).", "HSE06+SOC single point with band energies (18 atoms, 3×3×3 k-mesh, bands at 5 k-points): 3.2 min on 32 vCPUs (Intel Xeon).", "Together these used 2.1 vCPU-hours."]}}